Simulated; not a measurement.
{"reaction": "Sb(N(CH3)2)3 + OH → Sb(CH3NCH2)(N(CH3)2)2 + H2O", "what": "Abstraction in the gas: OH takes H from C.", "about": "One reaction of two uncharged molecules in the gas. The first is a precursor for atomic layer or chemical vapour deposition, a fragment of one or the product of its earlier exchanges, and the other a co-reactant, etchant, by-product or radical that it may meet. Such reactions run where doses overlap, and are only analogues of those on a surface. The reaction was listed by rule, so the same pair may react faster in another way, and its molecules may never have been made. Each is taken as a monomer, though some, such as BH3 and many of Al's, dimerise. Formulas show which atoms are joined, and no multiple bonds.", "method": {"program": "PySCF 2.15.1, in Gaussian basis sets with density fitting. Elements beyond Kr have scalar-relativistic core potentials, and lighter ones no relativity.", "search": "The learned potential OrbMol-v2 searched each molecule's shapes, conformers and spins. It sought the path from random guesses with the bonds half made, and by drawing the free molecules together, and followed each saddle down on both sides. Isomers of one complex are taken to interconvert freely.", "structures": "The lowest few forms of each molecule and the lowest path's saddles were relaxed in ωB97X-D3(BJ), in def2-TZVP with def2-SVP on C and H. So were that path's intermediates, and the reactants' complex and the deepest one where the potential binds them by over 34 kJ/mol, in one whole spin. That functional also gave the harmonic vibrations (by finite differences), the dipoles, the Mayer bond orders and the Hirshfeld charges, whose free atoms are spherical, spin-restricted Hartree–Fock ones.", "energies": "Single points on those structures in def2-TZVPD, with no counterpoise correction. ωB97M-V is the main method, and each molecule has the spin that is lowest in it. Open shells are unrestricted, and so is a singlet saddle, pair's complex or molecule with a partly filled d shell, where ωB97X-D3(BJ) finds that lower. Those states were tested for stability only in that functional, from which the others start. The d⁰ molecules of Cr, Ru and Os were tested too, unless a doubt says otherwise, but are taken as open shells only where all four functionals prefer that by 8 kJ/mol or more, since exact exchange favours it. Other singlet molecules are restricted and untested. r²SCAN has no exact exchange, and usually puts barriers too low. Spin–orbit coupling is left out, but for the levels of free O, OH and halogen atoms, which are from separate first-order PBE0 runs in our DFT code.", "thermal_terms": "Ideal gases at 1 bar, of rigid rotors with unscaled harmonic vibrations, each in one conformer. The entropy of modes under about 100 cm⁻¹ is damped by Grimme's formula. All the methods share these terms.", "rates": "Transition-state theory from the free reactants over each saddle, with Eckart's tunnelling. That is in series with their meeting, as hard spheres 5 Å across, and with the products' parting, by detailed balance with such a meeting (or for a single product, with its falling apart at kT/h). They're forward rates, in the limit of high pressure, with any complex in a steady state. An error of 10 kJ/mol changes one eightfold at 300 °C. The shared entropies' error can be tenfold too, and isn't in the spread."}, "known_errors": ["Against measurements on small molecules, ωB97M-V missed three of our five marks. Its reaction enthalpies are off by 7 kJ/mol on average (8%) in 27 cases with no transition metal, which passed, and by 20 (24%) in 14 with one, which missed. Its 16 rates of abstraction are off threefold on average, which passed. Its 12 other rates are off twentyfold, and their changes between like cases by 106%, which missed. The worst are its only two of transition metals: Ti(NMe2)4 with NH3 is ten million times too slow, for no known reason, and Fe(CO)4 with H2, which changes spin, 20,000 times too fast. Its 20 activation energies are off by 7 kJ/mol (42%), which missed. In that order CCSD(T), which lacks that Ti case, is off by 6%, 16%, elevenfold, eightfold and 21%. Four more cases have no calculated rate. Nearly all the rates are of silanes and germanes, and none is of Mo, W, Ru, Rh or Ir, nor of an exchange between centres, a silylation, an addition to an oxo or a transfer of O.", "In 47 random cases with a rate, most of them small, a separate search from other random starts gave one over ten times higher in 1 (2%), by 300,000 times, and over ten times lower in 2.", "DFT refines only the potential's lowest saddle for a stage, unless that fails. "], "molecules": {"Sb(N(CH3)2)3": {"spin": "singlet", "reacting_bonds": ["C–H 1.11 Å, order 0.95"], "charges_e": ["Sb +0.45", "C -0.08"], "dipole_D": 0.31, "symmetry_number": 1}, "OH": {"spin": "doublet", "dipole_D": 1.75, "symmetry_number": 1}, "Sb(CH3NCH2)(N(CH3)2)2": {"spin": "doublet", "charges_e": ["Sb +0.47"], "dipole_D": 1.38, "symmetry_number": 1}, "H2O": {"spin": "singlet", "reacting_bonds": ["O–H 0.96 Å, order 1.00"], "dipole_D": 2.05, "symmetry_number": 2}}, "reaction_enthalpy_at_298_K_kJ_mol": {"ωB97M-V": -115.1, "PW6B95-D3(BJ)": -117.8, "PBE0-D3(BJ)": -115.7, "r²SCAN-D4": -119.9, "range": "4.8 kJ/mol, 4% of their mean size", "signs": "agree"}, "of_which_zero_point_kJ_mol": -3.2, "reaction_entropy_at_298_K_J_mol_K": 20.1, "ωB97M-V_reaction_free_energy_at_1_bar_kJ_mol": {"100 °C": -122.6, "200 °C": -124.8, "300 °C": -127.1, "400 °C": -129.4}, "paths": [{"whole_spin": "doublet", "tries": 88, "path": "The lowest found. A lower one may exist.", "stages": [{"no_barrier": "On the potential the free reactants can fall together into the products' complex with no barrier. ωB97X-D3(BJ) single points at 19 places on that approach, from +4 to -126 kJ/mol over those molecules in their lowest spins, show none over 4 kJ/mol, though one between two of them wouldn't show, and that functional and basis tend to bind more than ωB97M-V does."}], "lowest_complexes_found": [{"what": "the reactants' complex", "enthalpy_over_the_free_reactants_at_298_K_kJ_mol": {"ωB97M-V": -152.3, "PW6B95-D3(BJ)": -154.2, "PBE0-D3(BJ)": -150.0, "r²SCAN-D4": -167.2, "range": "17.2 kJ/mol, 11% of their mean size", "signs": "agree"}, "entropy_at_298_K_J_mol_K": -109.1, "parting": ["C–H 1.10 Å, order 0.95"], "forming": ["O–H 2.52 Å, order 0.00"], "other_bonds_between_the_two": ["Sb–O 2.00 Å, order 0.92"], "charge_on_the_first_reactants_atoms_e": 0.24, "spin_on_them": 1.0}]}], "rates": {"no_saddle": "The methods enter only by the reaction's free energy, so their agreement says nothing of the rate's error.", "°C": [100, 200, 300, 400], "log10_rate_constant_cm3_per_molecule_and_s": {"hard spheres": [-9.3, -9.2, -9.2, -9.1]}, "ωB97M-V_log10_chance_per_collision": [0.0, 0.0, 0.0, 0.0], "ωB97M-V_limited_at_300_°C_by": "the reactants' meeting, so this is only a ceiling, and the need to line up can make the real rate far lower"}, "run_times": ["search over shapes, conformers and spins, with the learned potential OrbMol-v2, 2 runs (27 to 28 atoms): 130 to 161 s each on 16 vCPUs (AMD EPYC).", "ωB97X-D3(BJ) relaxations and vibrations, and single points in four functionals, in PySCF, 2 runs (27 to 28 atoms): 1,837 to 3,752 s each on 16 vCPUs (AMD EPYC).", "search over shapes, conformers and spins, with the learned potential OrbMol-v2, 2 runs (2 to 3 atoms): 9 to 13 s each on 4 vCPUs (Intel Xeon).", "ωB97X-D3(BJ) relaxations and vibrations, and single points in four functionals, in PySCF, 2 runs (2 to 3 atoms): 7 to 18 s each on 4 vCPUs (AMD EPYC).", "search for a reaction's path, with the learned potential OrbMol-v2 (30 atoms): 903 s on 16 vCPUs (Intel Xeon).", "ωB97X-D3(BJ) single points along a path, in PySCF (30 atoms): 1,622 s on 16 vCPUs (AMD EPYC).", "ωB97X-D3(BJ) relaxation of a complex, its vibrations, and single points in four functionals, in PySCF (30 atoms): 5,763 s on 16 vCPUs (AMD EPYC)."]}